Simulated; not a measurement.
{"material": "amorphous Ge₂₁Ga₇S₄₂.₅Te₂₉.₅", "family": "chalcogenide glasses", "design": {"Ge": 21, "As": 0, "Sb": 0, "Si": 0, "Ga": 7, "chalcogens": {"S": 59, "Te": 41}}, "nominal_atomic_percent": {"Ge": 21, "Ga": 7, "S": 42.48, "Te": 29.52}, "method": "One small cell of this glass, which a learned potential quenched from the melt. r²SCAN-D3 in the DFT code relaxed the atoms without spin, in a cell whose volume the potential had set, and HSE06 was run on the result. A gap lies between a cell's highest filled and lowest empty levels at Γ. The gap without tail states leaves about four orbitals per hundred atoms out of each band. The formation energy is from the elements' crystals, with no correction. The quench is many orders of magnitude faster than any real melt's, and the glass has no hydrogen or pores, so a deposited film may be denser or lighter. This composition may crystallise or unmix when it is really melted. In tests r²SCAN-D3 lowered the potential's resting cells by 20 to 75 meV/atom, so the potential's structures are approximate.", "check_against_measurements": "None of these values has been checked against measurements.", "atoms_in_the_cell": {"Ga": 6, "Ge": 17, "S": 34, "Te": 24}, "shows_crystalline_order": false, "formation_energy_ev_per_atom": -0.224, "r2scan_gap_ev": 0.691, "r2scan_gap_without_tail_states_ev": 1.441, "hse06_gap_ev": 1.014, "hse06_gap_without_tail_states_ev": 1.859, "relaxation": {"converged": true, "steps": 12, "energy_change_ev": -2.494, "largest_force_left_ev_per_angstrom": 0.042}, "structure_from_the_learned_potential": {"cubic_cell_side_angstrom": 13.461, "positions_angstrom": {"Ga": [[2.944, 0.862, 4.312], [6.661, 9.529, 12.185], [12.235, 7.316, 5.472], [0.16, 0.794, 9.963], [5.592, 7.64, 8.9], [4.652, 4.913, 3.905]], "Ge": [[0.938, 5.17, 3.867], [10.651, 3.901, 5.092], [0.437, 10.323, 5.91], [5.967, 12.351, 4.217], [1.29, 12.99, 7.003], [7.836, 5.89, 3.598], [0.839, 10.965, 11.017], [8.732, 6.965, 6.564], [2.64, 3.363, 1.307], [9.669, 3.935, 12.762], [4.591, 10.291, 1.573], [7.248, 4.771, 10.534], [8.973, 8.861, 3.689], [3.669, 10.68, 10.053], [9.052, 7.665, 9.924], [3.65, 6.171, 6.444], [13.382, 12.63, 3.425]], "S": [[2.165, 12.898, 2.737], [13.345, 10.321, 3.77], [2.471, 11.272, 6.168], [5.356, 4.809, 6.064], [7.719, 5.068, 12.712], [4.94, 10.411, 3.802], [2.79, 11.803, 11.799], [10.295, 8.614, 5.715], [8.597, 8.36, 11.949], [13.443, 9.423, 12.401], [6.036, 8.847, 0.815], [4.842, 0.331, 5.454], [1.26, 1.37, 5.736], [4.03, 8.146, 7.343], [0.359, 8.32, 6.801], [12.756, 11.932, 7.014], [6.156, 5.352, 2.278], [11.605, 5.335, 6.492], [2.458, 9.617, 1.506], [8.408, 4.137, 4.904], [13.087, 7.001, 3.451], [4.881, 8.875, 10.8], [3.08, 6.605, 4.257], [7.685, 8.486, 8.271], [11.136, 8.276, 9.494], [12.621, 12.377, 10.734], [1.722, 9.916, 9.242], [5.336, 5.577, 9.778], [1.324, 5.085, 1.513], [7.135, 7.652, 4.873], [3.726, 2.859, 3.224], [9.525, 6.83, 2.554], [2.11, 0.281, 8.93], [9.094, 5.444, 9.461]], "Te": [[11.648, 5.646, 12.869], [4.508, 3.985, 13.074], [8.089, 11.707, 5.622], [10.843, 1.631, 6.396], [4.726, 12.782, 0.586], [1.384, 1.254, 0.425], [12.281, 2.619, 8.555], [9.992, 11.419, 1.637], [9.527, 2.497, 1.485], [9.872, 2.065, 10.912], [7.701, 11.87, 9.299], [6.83, 0.185, 2.142], [12.38, 6.192, 10.173], [7.097, 12.097, 12.0], [5.125, 11.992, 8.333], [1.812, 6.108, 10.089], [1.826, 4.76, 7.662], [1.972, 8.223, 13.015], [7.038, 2.169, 10.314], [9.852, 13.051, 3.956], [12.401, 12.517, 0.905], [11.728, 3.573, 2.733], [0.354, 2.699, 11.8], [4.128, 2.182, 11.076]]}}, "structure_relaxed_by_dft": {"cubic_cell_side_angstrom": 13.461, "positions_angstrom": {"Ga": [[2.839, 0.861, 4.185], [6.739, 9.749, 12.272], [12.172, 7.32, 5.259], [0.331, 0.614, 9.941], [5.682, 7.775, 8.946], [4.568, 4.668, 4.02]], "Ge": [[0.642, 5.013, 3.744], [10.673, 3.884, 5.285], [0.374, 10.315, 5.766], [5.981, 12.413, 4.328], [1.156, 13.041, 6.73], [7.781, 5.758, 3.574], [0.989, 10.94, 11.037], [8.813, 6.978, 6.535], [2.563, 3.292, 1.174], [9.939, 4.198, 12.713], [4.643, 10.313, 1.754], [7.311, 4.834, 10.652], [8.843, 8.709, 3.63], [3.825, 10.92, 10.031], [9.016, 7.814, 9.884], [3.662, 6.008, 6.533], [13.309, 12.402, 3.17]], "S": [[2.162, 12.904, 2.53], [13.193, 10.201, 3.642], [2.359, 11.357, 5.891], [5.232, 4.467, 6.177], [7.871, 5.083, 12.801], [5.089, 10.397, 3.945], [2.85, 11.939, 11.789], [10.279, 8.661, 5.536], [8.592, 8.455, 11.922], [0.212, 9.417, 12.488], [6.093, 8.937, 0.83], [4.684, 0.388, 5.418], [1.069, 1.418, 5.451], [4.184, 8.032, 7.301], [0.302, 8.292, 6.608], [12.684, 11.934, 6.874], [6.091, 5.032, 2.393], [11.755, 5.395, 6.486], [2.589, 9.41, 1.89], [8.45, 4.143, 5.02], [12.868, 6.854, 3.207], [5.023, 9.132, 10.769], [2.984, 6.302, 4.407], [7.716, 8.61, 8.211], [11.132, 8.359, 9.352], [12.718, 12.281, 10.742], [1.938, 10.052, 9.214], [5.436, 5.785, 9.962], [1.41, 5.103, 1.548], [7.098, 7.514, 4.864], [3.751, 2.665, 3.009], [9.372, 6.764, 2.454], [2.093, 0.319, 8.595], [9.067, 5.589, 9.479]], "Te": [[11.846, 6.019, 12.724], [4.091, 4.314, 12.803], [8.123, 11.911, 5.699], [10.467, 1.78, 6.831], [4.556, 12.852, 0.94], [1.205, 1.198, 0.353], [12.133, 2.536, 8.911], [10.023, 10.481, 1.767], [9.564, 2.978, 1.549], [9.983, 2.232, 10.877], [7.793, 12.008, 9.562], [6.95, 0.033, 2.173], [12.228, 6.234, 9.988], [7.267, 12.287, 12.247], [5.284, 12.471, 8.537], [1.634, 6.348, 10.079], [2.049, 4.619, 8.091], [2.143, 8.261, 13.31], [6.976, 2.29, 10.345], [9.886, 12.584, 3.61], [11.839, 12.544, 0.961], [11.795, 2.836, 3.099], [0.813, 2.675, 11.452], [4.108, 2.332, 10.934]]}}, "run_times": ["a learned potential's quench at 0.5 K/ps in LAMMPS, 4 melts to a run, 4 runs (400 atoms): 6,420 to 6,956 s each on 4 vCPUs (AMD EPYC).", "a learned potential's quench of 6 small cells in LAMMPS (81 atoms): 417 s on 4 vCPUs (AMD EPYC).", "r²SCAN-D3 relaxation, 6 runs (79 to 82 atoms): 131 to 433 s each on 16 vCPUs (AMD EPYC, Intel Xeon).", "r²SCAN-D3 single point, 6 runs (79 to 82 atoms): 12 to 23 s each on 16 vCPUs (AMD EPYC, Intel Xeon).", "HSE06 single point, 6 runs (79 to 82 atoms): 20 to 49 s each on 16 vCPUs (AMD EPYC, Intel Xeon)."]}